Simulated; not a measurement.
{"formula": "Ca2RhIn", "space_group": "Cm", "property": "Bader charges", "method": {"name": "r²SCAN+rVV10, with Bader's analysis of the density", "program": "our DFT code", "known_error": "In our tests on over 100 crystals, our DFT code's and VASP's mean charges of an element differed by 0.01 e in the median, and by about 0.3 e at most, in perchlorates, where our DFT code's match a calculation with all the electrons."}, "notes": ["A Bader charge is not an oxidation state: in a salt it's usually smaller, and in an alloy it also counts how the atoms share the space.", "Our own script averages the atoms' charges, and gives any maximum of the density on a bond between two like atoms of a non-metal or metalloid to those atoms.", "Electrons between the atoms, as in an electride, count as an atom's unless the density has a maximum there."], "caution": "The crystal's structure or ground state is in some doubt; see the notes after the results.", "structure": {"cell": {"a": 8.992, "b": 4.189, "c": 6.2, "beta": 115.72}, "sites": [["Ca", "2a", 0, 0, 0], ["Ca", "2a", 0.1786, 0, 0.609], ["Rh", "2a", 0.4682, 0, 0.2935], ["In", "2a", 0.7811, 0, 0.304]], "relaxed_in": "r²SCAN+rVV10", "starting_structure": "a guess, made by putting other elements into a known structure and scaling its cell"}, "values": {"mean_charges_e": {"Ca": 1.23, "Rh": -1.81, "In": -0.65}, "mean_basin_volumes_Å3": {"Ca": 17.4, "Rh": 36.4, "In": 34.0}}, "ground_state": {"method": "r²SCAN+rVV10", "program": "our DFT code", "energy_above_hull_meV_per_atom": 154, "magnetic_order": "none"}, "notes_on_the_results": {"notes": ["The remaining notes are on the crystal's structure and ground state.", "The crystal's relaxation moved far from the starting structure.", "The crystal's strongest bonds, judged by their lengths, formed layers before its relaxation, and now form a three-dimensional network."]}, "run_times": {"this_property": ["Our DFT code, r²SCAN+rVV10 single point with Bader charges (4 atoms, 2,304 k-points): 12 s on 16 vCPUs (AMD EPYC)."]}}